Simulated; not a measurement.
{"property": "how strain changes a point defect's energies", "host": "zinc-blende GaAs", "formula": "GaAs", "defect": "Te on a site of As paired with an interstitial H", "symbol": "Te_As–H_i", "method": "Plane-wave PAW DFT, in a supercell of 256 sites with one k-point away from Γ, Gaussian smearing of 0.01 eV and no symmetry, at 0 K and without vibrations, dispersion or spin–orbit coupling. Each charge starts from its own lowest site, structure and spin, which a search of many sites, rebonded shapes and random moves had found in r²SCAN and HSE06, without strain and with an older build. HSE06 relaxed the atoms to 0.005 eV/Å without strain, and to 0.01 at each strain of the series. DD-r²SCAN and r²SCAN each moved the atoms again, without strain. Each method has its own lattice and elastic constants, and its cutoff's middle is 510 eV in HSE06, 570 eV in DD-r²SCAN and 570 eV in r²SCAN. DD-r²SCAN is a dielectric-dependent global hybrid on r²SCAN, whose 8.6% of exact exchange is the inverse of r²SCAN's optical permittivity. G₀W₀ gives only the slope of the host's gap, on r²SCAN's orbitals and lattice and among 6×6×6 k-points, and warned that its gap or screening isn't converged. Each relaxed cell was searched for lower electronic states. A strained one starts from the unstrained structure and magnetic order, so another form may come lower under strain. Dipoles come from the stress less the perfect supercell's, averaged over the defect's own symmetry. Charged formation energies have Kumagai and Oba's correction, with r²SCAN's static permittivity and its slope in the strain. Their dipoles take the band edge's own slope, in place of the program's estimated offset.", "known_error": "Against measurements, and as a share of their mean size, HSE06 missed the volumes of 12 dopants in Si, Ge, GaAs and diamond by 20% on average, the pressure shifts of 16 levels in Si, Ge, GaAs and InP by 19%, and the traceless dipoles of 6 defects in Si and diamond by 26%, with every clear sign right. Most of those levels' shifts are largely the band's own. No other host was checked, and so no oxide or nitride.", "definitions": "Strain and stress are positive in tension. The conventional cell's a lies along x and its b in the plane of x and y, and tensors are listed as xx, yy, zz, yz, xz and xy. The elastic dipole is minus the formation energy's slope in the strain, with the atoms' chemical potentials fixed. The relaxation volume is that energy's slope in the pressure, where 1 Å³ is 6.24 meV/GPa. It's the crystal's change of volume at a fixed number of sites. An atom's listed neighbours are only its nearest, and may leave out bonds that are over about a tenth longer. A charged defect's values depend on where its electrons go, and have the Fermi level tied to the valence band's top unless they name the conduction band. Where a strain splits either edge, dipoles and slopes take its mean, while the series takes the highest valence state and the lowest conduction one. Under biaxial strain the crystal is a film on the named plane with a free face, and under uniaxial stress a bar along the named direction with free sides, both by linear elasticity. Slopes are for the printed orientation under each equivalent plane or direction. The series takes at each sign the one that lowers the energy most, as if the defect could turn. Each charge is oriented and turned by itself, so the difference of two charges' printed slopes needn't be a level's.", "notes": ["At the charge +2: In the search this pair lay above its separated parts at every Fermi level, so it isn't bound, and would last only while they can't move."], "host_crystal": {"space_group": "F-43m", "a_b_c_Å": {"HSE06": [5.683, 5.683, 5.683], "DD-r²SCAN": [5.658, 5.658, 5.658], "r²SCAN": [5.668, 5.668, 5.668]}, "volume_per_atom_Å3": {"HSE06": 22.95, "DD-r²SCAN": 22.64, "r²SCAN": 22.76}, "bulk_modulus_GPa": {"HSE06": 72, "DD-r²SCAN": 75, "r²SCAN": 72}, "elastic_constants_in_HSE06_GPa": {"C11": 117, "C12": 50, "C44": 60}, "band_gap_eV": {"HSE06": 1.29, "DD-r²SCAN": 1.4, "r²SCAN": 0.96}, "gap_under_pressure_meV_per_GPa": {"HSE06": 118.0, "DD-r²SCAN": 113.3, "r²SCAN": 110.7, "G₀W₀": 123.9}, "dipole_to_add_per_unit_charge_for_the_conduction_band_in_HSE06_eV": [8.5, 8.5, 8.5, 0.0, 0.0, 0.0]}, "states": [{"charge": 2, "net_spin_μB": 0, "structure_in_HSE06": {"point_group_within_0.04_Å": "m", "in_words": "One Te has 4 Ga at 2.63 to 2.72 Å and 1 H at 3.14 Å, and lies on a site of As, which in the perfect crystal has 4 neighbours at a mean 2.46 Å. One H lies between the sites, with 1 As at 1.54 Å and 1 Ga at 1.86 Å. The host's other largest moves are Ga by 0.57 Å and As by 0.39 Å.", "nearest_atoms_Å": ["Te 0.29 1.09 -1.09", "H -0.29 -1.09 1.09", "As 0.51 -2.02 2.02", "Ga -1.64 -0.17 0.17", "Ga -1.29 2.64 -2.64", "Ga 1.84 -0.53 -2.62", "Ga 1.84 2.62 0.53"]}, "Bader_charges_and_volumes_in_HSE06": "Te -0.60 e and 37.3 Å³; H -0.34 e and 7.5 Å³; the perfect host's As -0.81 e and 29.4 Å³; the perfect host's Ga +0.81 e and 16.5 Å³", "elastic_dipole_eV": {"HSE06": [13.0, 12.2, 12.2, -0.6, 1.4, -1.4], "DD-r²SCAN": [13.5, 12.7, 12.7, -0.6, 1.4, -1.4], "r²SCAN": [13.3, 12.6, 12.6, -0.7, 1.3, -1.3]}, "relaxation_volume_Å3": {"HSE06": 27.7, "DD-r²SCAN": 27.8, "r²SCAN": 28.3}, "relaxation_volume_with_the_Fermi_level_at_the_conduction_band_Å3": {"HSE06": 65.5, "DD-r²SCAN": 64.1, "r²SCAN": 63.8}, "slopes_of_the_formation_energy": {"meV_per_%_of_biaxial_strain": {"(0 0 1), (0 1 0)": {"HSE06": -148, "DD-r²SCAN": -154, "r²SCAN": -151}, "(1 0 0)": {"HSE06": -132, "DD-r²SCAN": -139, "r²SCAN": -138}}, "meV_per_%_of_strain_under_uniaxial_stress": {"[1 1 0], [1 0 -1], [0 1 1]": {"HSE06": -59, "DD-r²SCAN": -62, "r²SCAN": -61}, "[1 -1 0], [1 0 1]": {"HSE06": -87, "DD-r²SCAN": -90, "r²SCAN": -88}, "[0 1 -1]": {"HSE06": -71, "DD-r²SCAN": -75, "r²SCAN": -74}}}}, {"charge": 0, "net_spin_μB": 0, "structure_in_HSE06": {"point_group_within_0.04_Å": "3m", "in_words": "One H lies between the sites, with 1 Ga at 1.62 Å. One Te has 3 Ga at 2.65 Å, and lies on a site of As, which in the perfect crystal has 4 neighbours at a mean 2.46 Å. The host's other largest moves are Ga by 0.91 Å.", "nearest_atoms_Å": ["Te -1.40 -1.40 -1.40", "H 1.40 1.40 1.40", "Ga 0.47 0.47 0.47", "Ga 0.00 -2.99 -2.99", "Ga -2.99 0.00 -2.99", "Ga -2.99 -2.99 0.00"]}, "Bader_charges_and_volumes_in_HSE06": "H -0.47 e and 6.5 Å³; Te -0.59 e and 38.1 Å³", "elastic_dipole_eV": {"HSE06": [6.8, 6.8, 6.8, 0.2, 0.2, 0.2], "DD-r²SCAN": [7.3, 7.3, 7.3, 0.2, 0.2, 0.2], "r²SCAN": [7.1, 7.1, 7.1, 0.2, 0.2, 0.2]}, "relaxation_volume_Å3": {"HSE06": 15.1, "DD-r²SCAN": 15.6, "r²SCAN": 15.7}, "slopes_of_the_formation_energy": {"meV_per_%_of_biaxial_strain": {"(0 0 1), (0 1 0), (1 0 0)": {"HSE06": -78, "DD-r²SCAN": -83, "r²SCAN": -81}}, "meV_per_%_of_strain_under_uniaxial_stress": {"[1 1 0], [0 1 1], [1 0 1]": {"HSE06": -40, "DD-r²SCAN": -43, "r²SCAN": -42}, "[1 -1 0], [1 0 -1], [0 1 -1]": {"HSE06": -37, "DD-r²SCAN": -39, "r²SCAN": -38}}}}], "levels": [{"transition": "(+2/0)", "above_the_valence_band_eV": {"HSE06": 0.34, "DD-r²SCAN": 0.3, "r²SCAN": 0.12}, "growth_of_its_distance_from_the_valence_band_meV_per_GPa": {"HSE06": -39, "DD-r²SCAN": -38, "r²SCAN": -39}, "growth_of_its_distance_from_the_conduction_band_meV_per_GPa": {"HSE06": 157, "DD-r²SCAN": 151, "r²SCAN": 150}}], "agreement_of_the_methods": "Each of the defect's volumes and slopes has 3 methods. Of the 13 that aren't close to zero, they agree on every sign, and their range is a median 4% of the largest size. They agree on the order of the charges' volumes.", "series_in_HSE06": {"hydrostatic_pressure": {"volume_change_%": [-1.5, 0.0, 1.5], "pressure_GPa": [1.12, 0.0, -1.04], "band_gap_eV": [1.413, 1.285, 1.158], "charge_+2": {"change_in_formation_energy_meV": [190, 0, -183], "the_same_at_the_conduction_band_meV": [446, 0, -437], "mean_distance_from_Te_to_its_4_nearest_Ga_Å": [2.679, 2.692, 2.706], "mean_distance_from_H_to_its_1_nearest_As_Å": [1.536, 1.539, 1.542]}, "charge_0": {"change_in_formation_energy_meV": [103, 0, -101], "mean_distance_from_H_to_its_1_nearest_Ga_Å": [1.618, 1.618, 1.618], "mean_distance_from_Te_to_its_3_nearest_Ga_Å": [2.634, 2.645, 2.656]}, "(+2/0)_above_the_valence_band_eV": [0.301, 0.345, 0.386]}, "biaxial_strain_on_(0 0 1)_unless_another_is_named": {"strain_%": [-2.0, -1.0, 0.0, 1.0, 2.0], "stress_GPa": [-2.67, -1.29, 0.0, 1.2, 2.32], "volume_change_per_unit_strain": 1.15, "band_gap_eV": [1.393, 1.343, 1.285, 1.115, 0.947], "rise_of_the_valence_top_beyond_its_mean_slope_meV": [83, 39, 0, 72, 139], "what_spin–orbit_coupling_would_add_to_that_rise_meV": [1, 0, 0, -30, -49], "charge_+2": {"plane": ["(1 0 0)", "(1 0 0)", null, "(0 0 1)", "(0 0 1)"], "change_in_formation_energy_meV": [421, 208, 0, -7, -24], "the_same_at_the_conduction_band_meV": [636, 324, 0, -347, -700], "mean_distance_from_Te_to_its_4_nearest_Ga_Å": [2.676, 2.684, 2.692, 2.704, 2.716], "mean_distance_from_H_to_its_1_nearest_As_Å": [1.537, 1.539, 1.539, 1.541, 1.543]}, "charge_0": {"change_in_formation_energy_meV": [160, 79, 0, -77, -153], "mean_distance_from_H_to_its_1_nearest_Ga_Å": [1.617, 1.618, 1.618, 1.618, 1.618], "mean_distance_from_Te_to_its_3_nearest_Ga_Å": [2.629, 2.637, 2.645, 2.653, 2.661]}, "(+2/0)_above_the_valence_band_eV": [0.215, 0.28, 0.345, 0.31, 0.28]}, "uniaxial_stress_along_[1 1 0]_unless_another_is_named": {"strain_%": [-1.0, 0.0, 1.0], "stress_GPa": [-1.25, 0.0, 1.19], "volume_change_per_unit_strain": 0.56, "band_gap_eV": [1.271, 1.285, 1.201], "rise_of_the_valence_top_beyond_its_mean_slope_meV": [60, 0, 34], "what_spin–orbit_coupling_would_add_to_that_rise_meV": [-25, 0, -7], "charge_+2": {"direction": ["[1 1 0]", null, "[1 -1 0]"], "change_in_formation_energy_meV": [177, 0, -20], "the_same_at_the_conduction_band_meV": [149, 0, -189], "mean_distance_from_Te_to_its_4_nearest_Ga_Å": [2.687, 2.692, 2.698], "mean_distance_from_H_to_its_1_nearest_As_Å": [1.54, 1.539, 1.541]}, "charge_0": {"direction": ["[1 -1 0]", null, "[1 1 0]"], "change_in_formation_energy_meV": [36, 0, -41], "mean_distance_from_H_to_its_1_nearest_Ga_Å": [1.618, 1.618, 1.619], "mean_distance_from_Te_to_its_3_nearest_Ga_Å": [2.639, 2.645, 2.647]}, "(+2/0)_above_the_valence_band_eV": [0.274, 0.345, 0.335]}}, "run_times": ["HSE06 relaxation and search for lower states of the perfect supercell, in the DFT code (256 atoms): 126 s on one H200.", "HSE06 relaxation and search for lower states, in the DFT code, 2 runs (257 atoms): 156 to 159 s each on one H100.", "HSE06 relaxations and searches for lower states under strain of the perfect supercell, in the DFT code (256 atoms): 252 s on one H100.", "HSE06 relaxations and searches for lower states under strain of the perfect supercell, in the DFT code, 4 runs (256 atoms): 242 to 463 s each on one H200.", "HSE06 relaxations and searches for lower states under strain, in the DFT code, 2 runs (257 atoms): 1,163 to 1,184 s each on one H100.", "DD-r²SCAN relaxation and search for lower states of the perfect supercell, in the DFT code (256 atoms): 180 s on one H100.", "DD-r²SCAN relaxation and search for lower states, in the DFT code, 2 runs (257 atoms): 206 to 209 s each on one H100.", "r²SCAN relaxation and search for lower states of the perfect supercell, in the DFT code (256 atoms): 332 s on 32 vCPUs (AMD EPYC).", "r²SCAN relaxation and search for lower states, in the DFT code, 2 runs (257 atoms): 830 to 878 s each on 32 vCPUs (AMD EPYC 9755, Intel Xeon 6975P-C)."]}